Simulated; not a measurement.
{"formula": "Fr2La6N2Te7", "space_group": "C2/m", "property": "Bader charges", "method": {"name": "r²SCAN+rVV10, with Bader's analysis of the density", "program": "our DFT code", "known_error": "In our tests on over 100 crystals, our DFT code's and VASP's mean charges of an element differed by 0.01 e in the median, and by about 0.3 e at most, in perchlorates, where our DFT code's match a calculation with all the electrons."}, "notes": ["Sites are numbered by element in the order of the structure's list, and are given only where an element's atoms differ by 0.05 e or more.", "A Bader charge is not an oxidation state: in a salt it's usually smaller, and in an alloy it also counts how the atoms share the space.", "Our own script averages the atoms' charges, and gives any maximum of the density on a bond between two like atoms of a non-metal or metalloid to those atoms.", "The values leave out spin–orbit coupling.", "The remaining notes are on the crystal's structure and ground state.", "Nearly all the compounds of Fr from which the hull is built are copies of like elements' compounds, so a missing competing phase is likelier than usual.", "The gap in r²SCAN+rVV10 is typically 20 to 30% too narrow, by our tests.", "With spin–orbit coupling a gap in r²SCAN+rVV10 is usually too narrow, so it needn't be nearer the real one than the gap without."], "values": {"mean_charges_e": {"Fr": 0.79, "La": 1.77, "N": -1.68, "Te": -1.27}, "charges_of_unlike_sites_e": {"La1": 1.74, "La2": 1.74, "La3": 1.84}, "mean_basin_volumes_Å3": {"Fr": 47.3, "La": 23.3, "N": 17.2, "Te": 52.9}}, "structure": {"cell": {"a": 24.826, "b": 4.47, "c": 11.885, "beta": 103.89}, "sites": [["Fr", "4i", 0.0671, 0, 0.6991], ["La", "4i", 0.1621, 0, 0.3969], ["La", "4i", 0.2163, 0, 0.1332], ["La", "4i", 0.4117, 0, 0.8624], ["N", "4i", 0.1378, 0, 0.2], ["Te", "2a", 0, 0, 0], ["Te", "4i", 0.2452, 0, 0.6614], ["Te", "4i", 0.3376, 0, 0.0558], ["Te", "4i", 0.429, 0, 0.596]], "relaxed_in": "r²SCAN+rVV10", "starting_structure": "a guess, made by putting other elements into another crystal's structure, with its cell estimated from like compounds, by learned potentials and a fit to DFT's volumes"}, "ground_state": {"method": "r²SCAN+rVV10", "program": "our DFT code", "energy_above_hull_meV_per_atom": 32, "magnetic_order": "none"}, "run_times": {"this_property": ["Our DFT code, r²SCAN+rVV10 single point with Bader charges (17 atoms, 80 k-points): 53 s on 16 vCPUs (Intel Xeon)."]}}